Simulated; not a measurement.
{"subject": "Segregation of Nb to the Σ5 (210)[001] symmetric tilt boundary of Rh (fcc)", "series": ["Guests at the Σ5 (210)[001] symmetric tilt boundary of Rh (fcc), in which the guest changes", "Nb at the grain boundaries of Rh (fcc), in which the boundary changes", "Nb at the Σ5 (210)[001] symmetric tilt boundary of fcc metals, in which the host changes"], "method": "Plane-wave PAW r²SCAN, at a cutoff of 450 eV, with no spin–orbit coupling, zero-point energy or entropy. The periodic cell has 150 sites and one guest for every 0.81 nm² of the boundary, 8.5 Å from its images. Its size is fixed, and its second boundary, whose atoms are held, is 13.1 Å away. The learned potential PET-MAD proposed forms at the boundary from 24 starts. r²SCAN relaxed 6 of those forms, mostly the likeliest to be lowest. The perfect crystal, in a cell of 108 sites, was searched likewise. The starts had the guest both on sites and in holes, and an atom that it replaces goes to the perfect crystal. A guest beside a vacancy wasn't tried, and a large one may lie lower there. Relaxations ran to 0.015 eV/Å, looser than the program's default, on 5 k-points with a Gaussian smearing of 0.25 eV. Each energy is a single point on 25 k-points, at a smearing of 0.15 eV, with a search for lower electronic states, extrapolated to no smearing. In those the program solves a few k-points and interpolates to the rest, which isn't its default, and the search's trials take a coarser mesh. The other cells' meshes are about as dense. The other methods are such single points on r²SCAN's lowest structures, scaled to their own volume of Rh: PBEsol (360 eV, lengths × 0.9943) and RPBE (360 eV, lengths × 1.0142). Neighbours are an element's atoms up to 1.25 times as far as its nearest. A segregation energy is a form's energy less that of the guest's lowest form in the perfect crystal, so a negative one means that the boundary binds it. Whether the guest would dissolve or precipitate isn't tested.", "known_errors": "In our tests on 14 cases in metals, twice the area moved the lowest segregation energy by 0.04 eV on average (6% of the mean size, and at most 0.20 eV), and the change in the work of separation by 0.05 eV on average (5% of the mean size, and at most 0.39 eV). Harder searches on other potentials found a form over 0.05 eV lower, in the bulk or at the boundary, in none of 40 random cases, and on the faces in 1 of 40.", "lab_check": "This sort missed its lab check, of segregation energies in metals. Differences between guests' enthalpies in one metal were off by 0.43 eV, or 139% of their measured size. The median of three of our higher-energy boundaries stood for a polycrystal. Ours is the lowest site's energy at 0 K, while a measurement is made hot, and averages over many sites.", "clean_boundary": {"method": "r²SCAN", "crystal": "fcc", "sigma": 5, "disorientation_deg": 36.87, "energy_J_m2": 1.457, "excess_volume_A": 0.38, "work_of_separation_J_m2": 4.15, "roomiest_hole_radius_A": 2.2, "roomiest_hole_radius_in_the_bulk_A": 1.9, "repeat_in_coincidence_cells": 1, "found_by": "A search of 1,798 trials on interatomic potentials, ranked by the learned PET-MAD, varied the grains' slide, the boundary's number of atoms and its repeat, at the crystal's composition. r²SCAN relaxed the lowest candidates, and this is the lowest of those that ended soundly, or the simplest that ties with it."}, "in_the_perfect_crystal": [{"form": "in place of Rh", "r²SCAN": {"site_without_the_guest": {"neighbours": "12 Rh at a mean 2.69 Å", "Voronoi_volume_A3": 13.7}, "guest_to_neighbours_A": {"Rh": [2.69, 2.69, 2.69, 2.69, 2.69, 2.69, 2.69, 2.69, 2.69, 2.69, 2.69, 2.69]}, "guest_Voronoi_volume_A3": 13.8, "largest_move_of_the_host_A": 0.03, "guest_Bader_charge_e": 1.52}}], "at_the_boundary": [{"form": "in place of Rh, 1.8 Å from the plane", "such_places_per_nm2": 6.19, "r²SCAN": {"site_without_the_guest": {"neighbours": "11 Rh at a mean 2.71 Å", "Voronoi_volume_A3": 15.0}, "guest_to_neighbours_A": {"Rh": [2.61, 2.64, 2.64, 2.68, 2.68, 2.74, 2.75, 2.77, 2.85, 2.85, 2.86]}, "guest_Voronoi_volume_A3": 15.3, "largest_move_of_the_host_A": 0.09, "guest_Bader_charge_e": 1.51, "segregation_energy_eV": -0.11}}, {"form": "in place of Rh, 2.8 Å from the plane", "such_places_per_nm2": 6.19, "r²SCAN": {"site_without_the_guest": {"neighbours": "12 Rh at a mean 2.69 Å", "Voronoi_volume_A3": 13.8}, "guest_to_neighbours_A": {"Rh": [2.59, 2.59, 2.68, 2.68, 2.69, 2.71, 2.73, 2.73, 2.74, 2.74, 2.77, 2.83]}, "guest_Voronoi_volume_A3": 14.0, "largest_move_of_the_host_A": 0.06, "guest_Bader_charge_e": 1.51, "segregation_energy_eV": -0.11}}, {"form": "in place of Rh, 2.7 Å from the plane (the tightest site)", "such_places_per_nm2": 6.19, "r²SCAN": {"site_without_the_guest": {"neighbours": "12 Rh at a mean 2.69 Å", "Voronoi_volume_A3": 13.7}, "guest_to_neighbours_A": {"Rh": [2.59, 2.59, 2.67, 2.67, 2.69, 2.71, 2.73, 2.73, 2.74, 2.74, 2.77, 2.81]}, "guest_Voronoi_volume_A3": 14.0, "largest_move_of_the_host_A": 0.08, "guest_Bader_charge_e": 1.51, "segregation_energy_eV": -0.1}}, {"form": "in place of Rh, 1.9 Å from the plane", "such_places_per_nm2": 6.19, "r²SCAN": {"site_without_the_guest": {"neighbours": "11 Rh at a mean 2.70 Å", "Voronoi_volume_A3": 15.0}, "guest_to_neighbours_A": {"Rh": [2.63, 2.64, 2.64, 2.68, 2.68, 2.74, 2.74, 2.76, 2.84, 2.84, 2.85]}, "guest_Voronoi_volume_A3": 15.3, "largest_move_of_the_host_A": 0.09, "guest_Bader_charge_e": 1.51, "segregation_energy_eV": -0.1}}, {"form": "in place of Rh, 1.2 Å from the plane", "such_places_per_nm2": 6.19, "r²SCAN": {"site_without_the_guest": {"neighbours": "10 Rh at a mean 2.65 Å", "Voronoi_volume_A3": 14.4}, "guest_to_neighbours_A": {"Rh": [2.36, 2.6, 2.6, 2.61, 2.62, 2.62, 2.68, 2.76, 2.89, 2.89]}, "guest_Voronoi_volume_A3": 14.6, "largest_move_of_the_host_A": 0.05, "guest_Bader_charge_e": 1.48, "segregation_energy_eV": -0.02}}, {"form": "in place of Rh, on the plane (the roomiest site)", "such_places_per_nm2": 6.19, "r²SCAN": {"site_without_the_guest": {"neighbours": "12 Rh at a mean 2.81 Å", "Voronoi_volume_A3": 16.2}, "guest_to_neighbours_A": {"Rh": [2.74, 2.74, 2.74, 2.74, 2.8, 2.82, 2.83, 2.84, 2.84, 2.85, 2.85, 2.85]}, "guest_Voronoi_volume_A3": 16.1, "largest_move_of_the_host_A": 0.04, "guest_Bader_charge_e": 1.48, "segregation_energy_eV": 0.05}}], "lowest_form": {"segregation_energy_eV": {"r²SCAN": -0.11, "PBEsol": -0.17, "RPBE": -0.09}, "agreement": "The methods agree on the sign. In r²SCAN, PBEsol and RPBE the boundary binds the guest. They span 0.08 eV, or 47% of the largest."}, "cohesion": {"method": "The cell is parted at the weakest cut that was found for the clean boundary (others may be as weak) by 13 Å of vacuum, with a dipole correction, and relaxed. The change in the work of separation is the guest's energy on the faces less that in its lowest form at the boundary (Rice and Wang's measure), so a positive one strengthens it and a negative one embrittles it. This is ideal brittle parting, with no plasticity, and it matters only as far as the guest gathers there. r²SCAN relaxed 3 of the potential's forms on the faces.", "lab_check": "This sort passed its lab check, of the sign of a guest's effect on cohesion in metals. Most of those measurements are loose, and the size of the change is unchecked.", "doubts": ["Some of these results are doubtful; see the notes after them."], "with_the_guest_in_its_lowest_form_on_or_just_under_either_face": {"form": "in place of Rh, 2.3 Å beneath the outermost plane of a face", "r²SCAN": {"site_without_the_guest": {"neighbours": "12 Rh at a mean 2.67 Å", "Voronoi_volume_A3": 13.5}, "guest_to_neighbours_A": {"Rh": [2.53, 2.64, 2.64, 2.65, 2.7, 2.7, 2.7, 2.7, 2.71, 2.74, 2.75, 2.79]}, "guest_Voronoi_volume_A3": 13.7, "largest_move_of_the_host_A": 0.06, "guest_Bader_charge_e": 1.55, "change_in_work_function_eV": -0.01, "segregation_energy_eV": -0.3}, "change_in_work_of_separation_eV_per_guest": {"r²SCAN": -0.19, "PBEsol": -0.12, "RPBE": -0.19}, "at_this_coverage": {"r²SCAN": {"J_m2": -0.04, "percent_of_the_clean_work": -0.9}}, "agreement": "The methods agree on the sign. In r²SCAN, PBEsol and RPBE it lowers the work of separation of the boundary. They span 0.07 eV, or 37% of the largest."}, "with_the_guest_left_where_that_cut_finds_it": "That cut misses the guest, which stays 1.4 Å under a face.", "notes_on_the_results": {"doubts": ["In r²SCAN, on the faces, the cell without the guest is magnetic, which may be an artefact."]}}, "structure": {"about": "The lowest form at the boundary, relaxed in r²SCAN, in Å, from the guest outwards. The boundary is normal to z.", "cell": [[9.502, -4.249, 0.0], [0.0, 8.498, 0.0], [0.0, 0.0, 26.248]], "atoms": "Nb 0.00 0.00 0.00; Rh 0.00 2.57 -0.48; Rh 1.94 -1.73 -0.47; Rh -1.94 -1.73 -0.47; Rh -1.94 0.87 -1.63; Rh 1.94 0.87 -1.63; Rh 1.89 1.69 1.06; Rh -1.89 1.69 1.06; Rh 0.00 -2.55 1.07; Rh 1.89 -0.83 1.96; Rh -1.89 -0.83 1.96; Rh 0.00 0.84 2.73; Rh 0.00 0.08 -3.44; Rh 0.00 -3.29 -1.67; Rh 1.90 -1.65 -2.85; Rh -1.90 -1.65 -2.85; Rh 3.81 0.01 0.18; Rh -3.81 0.01 0.18; Rh 0.00 2.62 -2.84; Rh 0.00 3.39 1.96; Rh 0.00 -1.69 3.62; Rh 3.81 2.52 -0.47; Rh -3.81 2.52 -0.47; Rh 1.91 -4.24 0.17; Rh -1.91 4.26 0.17; Rh 3.81 -2.54 1.10; Rh -3.81 -2.54 1.10; Rh 1.90 -3.40 2.76; Rh -1.90 -3.40 2.76; Rh 3.79 0.86 2.77; Rh -3.79 0.86 2.77; Rh 1.90 2.55 3.63; Rh -1.90 2.55 3.63; Rh 1.89 0.01 4.50; Rh -1.89 0.01 4.50; Rh 0.00 -2.47 -4.40; Rh 1.90 1.77 -4.38; Rh -1.90 1.77 -4.38; Rh -3.79 0.07 -3.50; Rh 3.79 0.07 -3.50; Rh 3.83 -3.40 -1.68; Rh -3.82 2.62 -2.84; Rh -3.81 3.44 1.97; Rh 3.81 -1.69 3.65; Rh -3.81 -1.69 3.65; Rh 0.00 1.70 5.32; Rh 1.90 -0.75 -5.28; Rh -1.90 -0.75 -5.28; Rh 1.90 -4.18 -3.49; Rh -1.90 4.32 -3.49; Rh 0.00 0.93 -6.07; Rh 1.90 -2.55 5.29; Rh -1.90 -2.55 5.29; Rh 0.00 -4.24 4.51; Rh 0.00 -0.85 6.18; Rh 3.80 -2.48 -4.40; Rh -3.80 -2.48 -4.40; Rh 0.00 3.50 -5.28; Rh -3.83 5.10 -1.68; Rh 3.81 -5.06 1.97; Rh 3.79 1.70 5.30; Rh -3.80 1.70 5.30; Rh 0.00 -1.61 -6.95; Rh 1.90 -3.32 -6.08; Rh -1.90 -3.32 -6.08; Rh 3.80 0.93 -6.08; Rh -3.80 0.93 -6.08; Rh 3.80 -4.24 4.52; Rh -3.80 4.26 4.52; Rh -1.90 3.40 6.18; Rh 1.90 3.40 6.18; Rh 3.80 -0.85 6.18; Rh -3.80 -0.85 6.18; Rh 1.90 0.85 7.05; Rh -1.90 0.85 7.05; Rh -3.80 3.50 -5.29; Rh 3.82 -5.88 -2.84; Rh 1.90 2.64 -6.95; Rh -1.90 2.64 -6.95; Rh 0.00 -3.40 7.05; Rh 1.90 0.08 -7.83; Rh -1.90 0.08 -7.83; Rh -3.80 -1.61 -6.95; Rh 3.80 -1.61 -6.95; Rh 3.80 -5.00 -5.29; Rh 0.00 2.54 7.85; Rh -1.90 -1.71 7.84; Rh 1.90 -1.71 7.84; Rh 3.80 -3.40 7.05; Rh 0.00 0.01 8.74; Rh 0.00 1.77 -8.62; Rh 0.00 -4.17 -7.83; Rh 3.80 2.54 7.85; Rh -3.80 2.54 7.85; Rh 1.90 -2.48 -8.62; Rh -1.90 -2.48 -8.62; Rh -3.80 5.10 7.05; Rh 3.80 0.01 8.74; Rh -3.80 0.01 8.74; Rh 0.00 -0.78 -9.50; Rh 3.80 1.77 -8.62; Rh -3.80 1.77 -8.62; Rh 3.80 -4.17 -7.83; Rh -3.80 4.33 -7.83; Rh 1.90 -4.23 8.74; Rh -1.90 4.26 8.74; Rh 0.00 -2.53 9.64; Rh 1.90 1.72 9.64; Rh -1.90 1.72 9.64; Rh 3.80 -0.78 -9.50; Rh -3.80 -0.79 -9.50; Rh -1.90 3.46 -9.49; Rh 1.90 -0.82 10.28; Rh -1.90 -0.82 10.28; Rh 1.90 0.92 -10.36; Rh -1.90 0.92 -10.36; Rh 3.80 -2.53 9.64; Rh -3.80 -2.53 9.64; Rh 0.00 3.43 10.28; Rh 0.00 -3.33 -10.36; Rh 1.90 -5.03 -9.49; Rh 1.90 -1.65 -11.16; Rh -1.90 -1.65 -11.16; Rh 0.00 2.60 -11.16; Rh -3.80 3.43 10.28; Rh 0.00 0.91 11.47; Rh 3.80 -3.33 -10.36; Rh 0.00 0.07 -12.05; Rh -3.80 2.60 -11.16; Rh 3.80 -5.07 10.28; Rh 1.90 -3.34 11.47; Rh -1.90 -3.34 11.47; Rh 3.80 0.91 11.47; Rh -3.80 0.91 11.47; Rh -3.80 5.17 -10.36; Rh 3.80 0.07 -12.05; Rh -3.80 0.07 -12.05; Rh 1.90 -0.75 12.65; Rh -1.90 -0.75 12.65; Rh 1.90 -4.18 -12.05; Rh -1.90 4.32 -12.05; Rh 0.00 3.50 12.65; Rh 3.80 -5.90 -11.16; Rh 0.00 -2.48 -12.95; Rh 1.90 1.77 -12.95; Rh -1.90 1.77 -12.95; Rh -3.80 3.50 12.65; Rh 3.80 -2.48 -12.95; Rh -3.80 -2.48 -12.95; Rh 3.80 -5.00 12.65"}, "run_times": ["relaxations with the learned potential PET-MAD, which propose the guest's sites, 3 runs (108 to 150 atoms): 122 to 217 s each on 16 vCPUs (AMD EPYC).", "r²SCAN relaxation, 4 runs (108 to 109 atoms): 100 to 494 s each on 8 vCPUs (AMD EPYC, Intel Xeon).", "r²SCAN single point, with a search for lower electronic states, in the DFT code, 2 runs (108 to 150 atoms): 33 to 62 s each on one H200.", "r²SCAN single point, with a search for lower electronic states, in the DFT code, 7 runs (108 to 150 atoms): 398 to 1,521 s each on 16 vCPUs (AMD EPYC, Intel Xeon, Intel Xeon 6975P-C).", "PBEsol stresses of the perfect crystal, for its lattice, in the DFT code (1 atoms): 6 s on 16 vCPUs (AMD EPYC).", "PBEsol single point, with a search for lower electronic states, in the DFT code, 2 runs (108 atoms): 144 to 368 s each on 8 vCPUs (AMD EPYC, Intel Xeon).", "RPBE stresses of the perfect crystal, for its lattice, in the DFT code (1 atoms): 5 s on 16 vCPUs (AMD EPYC).", "RPBE single point, with a search for lower electronic states, in the DFT code, 2 runs (108 atoms): 247 to 354 s each on 8 vCPUs (AMD EPYC).", "r²SCAN relaxation, 2 runs (150 atoms): 11 to 33 s each on one H200.", "r²SCAN relaxation, 9 runs (150 atoms): 158 to 2,880 s each on 16 vCPUs (AMD EPYC, Intel Xeon, Intel Xeon Platinum 8488C).", "PBEsol single point, with a search for lower electronic states, in the DFT code, 2 runs (150 atoms): 466 to 1,067 s each on 16 vCPUs (AMD EPYC, Intel Xeon).", "RPBE single point, with a search for lower electronic states, in the DFT code, 2 runs (150 atoms): 758 to 1,967 s each on 16 vCPUs (AMD EPYC, Intel Xeon).", "r²SCAN relaxation, in which at least one calculation stopped for want of memory: 2,194 s on 16 vCPUs (Intel Xeon 6975P-C).", "r²SCAN relaxation, 2 runs (150 atoms): 40 to 52 s each on one H100.", "r²SCAN single point, with a search for lower electronic states, in the DFT code, 3 runs (150 atoms): 241 to 310 s each on one H100.", "PBEsol single point, with a search for lower electronic states, in the DFT code, 2 runs (150 atoms): 39 to 47 s each on one H100.", "PBEsol single point, with a search for lower electronic states, in the DFT code (150 atoms): 38 s on one H200.", "RPBE single point, with a search for lower electronic states, in the DFT code, 2 runs (150 atoms): 41 to 45 s each on one H100.", "RPBE single point, with a search for lower electronic states, in the DFT code (150 atoms): 35 s on one H200."]}